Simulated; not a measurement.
{"formula": "YSiBO5", "space_group": "P3_1", "property": "Bader charges", "method": {"name": "r²SCAN, with Bader's analysis of the density", "program": "our DFT code", "known_error": "In our tests on over 100 crystals, our DFT code's and VASP's mean charges of an element differed by 0.01 e in the median, and by about 0.3 e at most, in perchlorates, where our DFT code's match a calculation with all the electrons."}, "notes": ["A Bader charge is not an oxidation state: in a salt it's usually smaller, and in an alloy it also counts how the atoms share the space.", "Our own script averages the atoms' charges, and gives any maximum of the density on a bond between two like atoms of a non-metal or metalloid to those atoms.", "The remaining notes are on the crystal's structure and ground state.", "The gap in r²SCAN is typically 20 to 30% too narrow, by our tests."], "caution": "The crystal's structure or ground state is in some doubt; see the notes after the results.", "values": {"mean_charges_e": {"Y": 2.35, "Si": 3.32, "B": 2.44, "O": -1.62}, "mean_basin_volumes_Å3": {"Y": 12.4, "Si": 2.8, "B": 1.1, "O": 13.5}}, "structure": {"cell": {"a": 6.661, "c": 6.535}, "sites": [["Y", "3a", 0.0011, 0.4217, 0], ["Si", "3a", 0.001, 0.4265, 0.4972], ["B", "3a", 0.1183, 0.1005, 0.3655], ["O", "3a", 0.0749, 0.0149, 0.5719], ["O", "3a", 0.1424, 0.3376, 0.3482], ["O", "3a", 0.1501, 0.613, 0.67], ["O", "3a", 0.359, 0.1615, 0.3066], ["O", "3a", 0.5189, 0.3803, 0.6622]], "relaxed_in": "r²SCAN", "starting_structure": "a guess, made by putting other elements into another crystal's structure, and relaxing or resizing it with learned potentials"}, "ground_state": {"method": "r²SCAN", "program": "our DFT code", "energy_above_hull_meV_per_atom": 18, "magnetic_order": "none"}, "notes_on_the_results": {"notes": ["The remaining notes are on the crystal's structure and ground state.", "Learned potentials relaxed some other structures of this formula and put them higher, and DFT didn't calculate them, so one may still be lower."]}, "run_times": {"this_property": ["Our DFT code, r²SCAN single point with Bader charges (24 atoms, 180 k-points): 15 s on 16 vCPUs (AMD EPYC)."]}}